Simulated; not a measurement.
{"property": "ideal tensile strength", "host": "CdS", "host_structure": "wurtzite", "load": "tension along [0 0 0 1]", "series": ["Ideal strengths of wurtzite CdS", "The ideal strength of wurtzite crystals in tension along [0 0 0 1]"], "definition": "The crystal is stretched along [0 0 0 1], which is z, with its atoms and the other five stresses relaxed. The x axis is along [2 -1 -1 0]. The ideal strength is the first peak of the true stress against the engineering strain, along a path that keeps the cell's periodicity and the symmetry that the load leaves. It is an upper bound for a crystal with no defects, and real ones usually fail far below it.", "method": "r²SCAN, PBEsol and RPBE each relaxed the crystal and followed its own path, in VASP 6.6.1 (a patched build), in a cell of 4 atoms with 1,152 k-points and Gaussian smearing of 0.1 eV. All values are from plane waves to 600 eV and the PAW datasets Cd_GW and S_h. Stresses were corrected for the basis's Pulay stress. An optimiser of ours relaxed whatever the load's symmetry leaves free, until what was left should change the stress by about 1% or 0.02 GPa, though a point, even the peak, can be some 6% high where the crystal is about to give way. The highest point was then nudged, within that symmetry, and relaxed again more tightly. A fall of under 2% or 0.03 GPa isn't counted as a peak. The peak is the highest calculated point, so its strain can be off by half a step, and its stress can be about 2% low. HSE06 is a single point at r²SCAN's peak, on 81 k-points. Its stress is the slope of its energy along that path, with r²SCAN's change to the finer mesh added, so it only estimates its own peak. The runs had no spin. r²SCAN's path was tested near its highest stress, and further back if it was unstable there. The test took the phonons by finite displacements (Phonopy), at the 8 wavevectors of a supercell of 32 atoms with 32 k-points, and long waves in every direction from the elastic constants under that stress. It misses instabilities at other wavevectors, and any that has healed by that strain. Wavevectors are in the conventional cell's reciprocal vectors. Gaps are those on the k-mesh. There is no spin–orbit coupling, zero-point motion or temperature.", "known_errors": "On the cases calculated so far, the main method missed its check against published measurements, most of them taken from abstracts or at second hand: the limit in tension should be at least the strength of the best whiskers, nanowires and sheets, and was 2.4 times that at the median of 31 axes. But it was over 10% below in 5, mostly fcc metals along [1 1 0], whose measurements are themselves doubtful. Over all, the order was right in 84% of the pairs whose measurements differ by over 30%. In a sample of cases, a finer k-mesh with less smearing moved most peaks by under 1%, but several metals' by up to 7%. Where a curve pauses, the mesh can also decide whether that pause counts as the first peak, and so change the value severalfold. Single points in a second code, our DFT code, on the same structures gave most peak stresses within 2%, and all over 1 GPa within 6%. Where PBEsol's peak was estimated in the same way as HSE06's, as a test, it missed that functional's own by 1% at the median, but by over 10% in a few cases.", "peak_stress_GPa": {"r2SCAN": 10.7, "PBEsol": 11.0, "RPBE": 6.62, "HSE06": 10.0}, "agreement": "The methods span 4.38 GPa, or 46% of their mean size.", "strain_at_the_peak_percent": {"r2SCAN": 16.9, "PBEsol": 17.5, "RPBE": 13.1}, "how_the_path_ends": {"r2SCAN, PBEsol and RPBE": "The stress passes through a smooth peak."}, "earlier_instability": "In r²SCAN no tested phonon or long wave is clearly unstable at a strain of 16.9%, where the stress is 100% of its highest.", "peak_stress_over_modulus_under_this_load_r2SCAN": 0.167, "unstrained_crystal": {"space_group": "P6_3mc (186)", "conventional_cell_to_which_the_indices_refer": {"r2SCAN": {"a_ang": 4.162, "c_ang": 6.763, "gamma": 120.0}, "PBEsol": {"a_ang": 4.124, "c_ang": 6.712, "gamma": 120.0}, "RPBE": {"a_ang": 4.254, "c_ang": 6.921, "gamma": 120.0}}, "modulus_under_this_load_from_the_elastic_constants_r2SCAN_GPa": 64, "the_same_from_a_parabola_through_the_path's_first_three_points_r2SCAN_GPa": 63, "structure_r2SCAN": {"cell_ang": [[4.162, 0.0, 0.0], [-2.081, 3.604, 0.0], [0.0, 0.0, 6.763]], "atoms_ang": ["Cd 0.000 2.403 0.000", "Cd 2.081 1.201 3.382", "S 0.000 2.403 2.549", "S 2.081 1.201 5.931"]}}, "path_r2SCAN": {"columns": ["strain_percent", "stress_GPa", "energy_meV_per_atom", "volume_change_percent", "strain_along_x_percent", "strain_along_y_percent", "the_Cd–S_bond_that_stretches_most_ang", "gap_eV"], "rows": ["0.0 | 0.0 | 0.0 | 0.0 | 0.0 | 0.0 | 2.549 | 1.62", "1.0 | 0.64 | 0.5 | 0.3 | -0.3 | -0.3 | 2.554 | 1.59", "2.5 | 1.68 | 3.3 | 0.9 | -0.8 | -0.8 | 2.563 | 1.53", "5.0 | 3.5 | 13.3 | 1.8 | -1.5 | -1.5 | 2.584 | 1.41", "7.5 | 5.37 | 30.2 | 2.7 | -2.2 | -2.2 | 2.611 | 1.26", "10.0 | 7.22 | 54.0 | 3.8 | -2.9 | -2.9 | 2.646 | 1.1", "12.5 | 8.94 | 84.2 | 5.1 | -3.4 | -3.4 | 2.692 | 0.94", "15.0 | 10.3 | 119.9 | 6.9 | -3.6 | -3.6 | 2.765 | 0.82", "16.9 | 10.7 | 148.9 | 8.6 | -3.6 | -3.6 | 2.84 | 0.77", "17.5 | 10.7 | 158.9 | 9.3 | -3.5 | -3.5 | 2.873 | 0.78", "18.1 | 10.6 | 168.6 | 10.1 | -3.5 | -3.5 | 2.905 | 0.79", "18.8 | 10.3 | 178.4 | 11.0 | -3.3 | -3.3 | 2.946 | 0.82", "20.0 | 9.29 | 196.6 | 13.3 | -2.8 | -2.8 | 3.056 | 0.96"]}, "tests_of_stability_r2SCAN": {"columns": ["strain_percent", "lowest_phonon", "stiffness_of_the_softest_long_wave_GPa"], "rows": ["16.9 | 0.99 THz at q = (0, 0.5, 0.5) | 7.4"]}, "path_PBEsol_strain_percent_and_stress_GPa": "0.0 0.0; 1.0 0.67; 2.5 1.72; 5.0 3.55; 7.5 5.46; 10.0 7.33; 12.5 9.06; 15.0 10.4; 16.2 10.9; 17.5 11.0; 18.8 10.7; 20.0 9.61", "path_RPBE_strain_percent_and_stress_GPa": "0.0 0.0; 1.0 0.61; 2.5 1.56; 5.0 3.14; 7.5 4.63; 10.0 5.89; 12.5 6.6; 13.1 6.62; 13.8 6.6; 14.4 6.41; 15.0 6.14", "at_the_highest_stress_r2SCAN": {"space_group": "P6_3mc (186)", "stresses_xx_yy_zz_yz_xz_xy_GPa_tension_positive": [-0.01, -0.01, 10.7, 0.0, 0.0, 0.0], "bonds_in_the_cell_with_their_lengths_unstrained_and_here_ang": ["2 Cd–S: 2.55 to 2.84", "6 Cd–S: 2.54 to 2.57"], "structure": {"cell_ang": [[4.012, 0.0, 0.0], [-2.006, 3.474, 0.0], [0.0, 0.0, 7.904]], "atoms_ang": ["Cd 0.000 2.316 0.070", "Cd 2.006 1.158 4.022", "S 0.000 2.316 2.910", "S 2.006 1.158 6.862"]}}, "gaps_there_on_HSE06's_mesh_eV": {"HSE06": 1.31, "r2SCAN": 0.77}, "run_times": ["r²SCAN relaxation of the crystal, in VASP (4 atoms): 217 s on 16 vCPUs (AMD EPYC).", "r²SCAN relaxations along the path, in VASP (4 atoms): 1,213 s on 16 vCPUs (AMD EPYC).", "HSE06 single point at the peak, in VASP (4 atoms): 284 s on 32 vCPUs (AMD EPYC).", "r²SCAN single point at the peak, in VASP (4 atoms): 16 s on 16 vCPUs (Intel Xeon).", "r²SCAN phonons and stiffness of the unstrained crystal, in VASP (32 atoms): 2,111 s on 32 vCPUs (AMD EPYC).", "r²SCAN phonons and stiffness of the strained crystal, in VASP (32 atoms): 3,146 s on 32 vCPUs (AMD EPYC).", "PBEsol relaxation of the crystal, in VASP (4 atoms): 63 s on 16 vCPUs (AMD EPYC).", "PBEsol relaxations along the path, in VASP (4 atoms): 323 s on 16 vCPUs (AMD EPYC).", "RPBE relaxation of the crystal, in VASP (4 atoms): 81 s on 16 vCPUs (AMD EPYC).", "RPBE relaxations along the path, in VASP (4 atoms): 537 s on 16 vCPUs (AMD EPYC)."]}